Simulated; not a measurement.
{"material": "P6/mmm TaB₂(10-11) on P6₃/mmc SrAgP(10-12)", "family": "metals on semiconductors and insulators", "design": {"substrate": "SrAgP", "film": "TaB2", "fit": 1}, "method": "One abrupt interface between two stoichiometric slabs in vacuum, at 0 K, with the film strained to the substrate. Indices are on the axes of each space group's standard setting. Each crystal was relaxed beforehand in r²SCAN+rVV10 in VASP. The learned potential PET-MAD ranked its faces and endings, and with D3 chose the arrangement, and but for magnetic metals and some other magnets set the film's thinning and inner displacements and each slab's far face, which DFT holds as they are. r²SCAN+rVV10 in our DFT code (PAW, 480 eV, dipole correction) relaxed up to 6 Å on each side of the interface, and the same atoms of each slab alone, for up to three pairs of endings. The values are those of the pair with the highest work of separation less the cost of its two cuts, which is the potential's less what the bare slabs gain in DFT. Band edges are those of the unstrained bulk crystals in HSE06, plus any spin–orbit shift from r²SCAN in VASP, lined up by the atoms' potentials in each slab's middle, and followed to the interface along any field there.", "check_against_measurements": {"summary": "The barriers were compared with published measurements on 249 pairs, whatever face was measured and with a pair's two barriers related by its measured gap, and were 0.45 eV off for electrons and 0.53 for holes (root mean square), with the largest misses on wide gaps. Their differences between two substrates under one metal beat predicting none, though for electrons only narrowly without the gaps of over 5 eV, but those between two metals on one substrate didn't: they were 0.44 eV off against 0.38, though 70% of those measured at 0.2 eV or more had the right sign. The works were compared with those of 62 pairs, mostly from liquid drops on ceramics or glass and then raised by 28% (the median by which the solid metals' calculated surface energies exceed their liquids' measured surface tensions), and were 0.76 J/m² too high on average, most of all on nitrides, SiC and diamond, and their differences were worse than predicting none (1.04 against 0.54 J/m²). The dipole is unchecked. Where two metals' barriers were calculated to differ by 0.65 eV or more, the measured difference was typically a third of that, so a ranking of metals is the calculation's, and may not hold in real contacts. The 25 electron barriers that were calculated at 0.6 eV or less, with 1.5 eV or more for holes, were 0.5 eV too low on average. About a fifth of the library was added after this comparison: most of its magnets, ordered alloys and semimetals, every crystal of over 24 atoms, and those with Pr, Nd or a noble gas. Eleven electron barriers with those metals, seven of them Cr's, were then 0.77 eV off, or 0.43 without Cr on BN, which was 2.2 eV too low. Three more were stopped unfinished.", "properties": {"electron barrier": {"bar": "missed, with an error in a change of substrate of 0.63 eV, against a bar of 0.40 and 1.31 for predicting no change", "least_change_taken_as_resolved": "0.65 eV"}, "hole barrier": {"bar": "missed, with an error in a change of substrate of 0.80 eV, against a bar of 0.40 and 1.71 for predicting no change", "least_change_taken_as_resolved": "0.8 eV"}}, "failed": {"a barrier's change between two metals on one substrate": "an error of 0.44 eV, against a bar of 0.40 and 0.38 for predicting no change", "work of separation": "an error in a change of 1.04 J/m², against a bar of 0.45 and 0.54 for predicting no change"}}, "known_limit": "Against measurements of liquid metals on crystals with a gap, this method's works of separation did worse than predicting no change. They are those of ideal, clean faces, and can be many times the measured ones, above all on diamond, SiC and nitrides.", "warnings": ["Nothing tests how far the two crystals would react in time, or whether this interface could be grown. Other faces, endings or oxygen contents can give very different values."], "caution": "Some of these results are doubtful; see the notes after them.", "substrate": {"formula": "SrAgP", "space_group": "P6_3/mmc", "lattice_lengths_A": [4.394, 4.394, 8.251], "face": "(10-12)", "cells_in_the_ending": 1, "outer_planes_before_relaxing": "AgP, Sr₂ at 0.5 Å, AgP at 0.9 Å, AgP at 2.8 Å", "on_the_relaxed_bare_face": "each element's outermost atom lies at a depth of 0.0 Å for Ag, 0.1 Å for P and 0.2 Å for Sr", "hse06_gap_eV": 0.94, "r2scan_rvv10_gap_without_spin_orbit_coupling_eV": 0.6, "spin_orbit_coupling_included": true, "bare_ionisation_energy_eV": 3.3, "bare_electron_affinity_eV": 2.36}, "film": {"formula": "TaB2", "space_group": "P6/mmm", "lattice_lengths_A": [3.082, 3.082, 3.31], "face": "(10-11)", "cells_in_the_ending": 1, "outer_planes_before_relaxing": "B, Ta at 0.3 Å, B at 0.7 Å, B at 2.1 Å", "on_the_relaxed_bare_face": "each element's outermost atom lies at a depth of 0.0 Å for B and 0.5 Å for Ta", "note": "The lattice lengths are the unstrained crystal's, and the bare levels the strained film's.", "bare_work_function_eV": 4.44}, "fit": "4 cells of TaB₂(10-11) on 1 of SrAgP(10-12), with [2-1-1-3] along [1-210], in 49.3 Å² and 120 atoms; the film is strained by −1.6% and −4.3% in the plane and +1.1% along its normal", "values": {"electron_barrier_eV": 0.68, "hole_barrier_eV": 0.27, "work_of_separation_J_per_m2": 1.78, "shortest_distance_across_A": 2.03, "interface_dipole_eV": 1.4}, "standard_errors": {"electron_barrier_eV": 0.2, "hole_barrier_eV": 0.2, "interface_dipole_eV": 0.2}, "definitions": {"electron_barrier_eV": "The substrate's conduction edge less the Fermi level.", "hole_barrier_eV": "The Fermi level less the substrate's valence edge.", "work_of_separation_J_per_m2": "The energy to part the interface into two relaxed slabs, with the film still strained.", "shortest_distance_across_A": "The shortest distance between an atom of the substrate and one of the film.", "interface_dipole_eV": "How far joining raises the film's levels against the substrate's, from where a common vacuum level puts them.", "standard_errors": "Rough allowances for tied endings, a field in a slab, charge in r²SCAN's bands or a semimetal's gap on the k-mesh. They aren't statistical, and leave out the method's own error."}, "search": ["the learned potential PET-MAD, with D3's dispersion, relaxed 32 placings, and has a work of separation of 2.10 J/m² for this one", "SrAgP ends, before relaxing and in one cell of its face, in AgP, Sr₂ at 0.5 Å, AgP at 0.9 Å, AgP at 2.8 Å", "TaB₂ ends, before relaxing and in one cell of its face, in B, Ta at 0.3 Å, B at 0.7 Å, B at 2.1 Å"], "other_endings": [], "bonding": "shortest distance across 2.03 Å (B–P, the film's atom first); contacts within 1.17 times their covalent radii and 0.7 Å of both atoms' shortest: B–P 2.0 per nm² at 2.03 Å, B–Ag 2.0 per nm² at 2.26 Å, B–Sr 4.1 per nm² at 2.68–2.69 Å, Ta–P 2.0 per nm² at 2.70 Å, Ta–Ag 4.1 per nm² at 2.92–3.12 Å", "structure": {"cell_A": [[4.394, 0.0, 0.0], [0.0, 11.225, 0.0], [0.0, 0.0, 48.0]], "symbols": "Ag P Sr Sr Ag P Ag P Sr Sr Ag P Ag P Sr Sr Ag P Ag P Sr Sr Ag P Ag P Sr Sr Ag P Ag P Sr Sr Ag P Ag P Sr Sr Ag P Ag P Sr Sr Ag P B Ta B B Ta B B Ta B B Ta B B Ta B B Ta B B Ta B B Ta B B Ta B B Ta B B Ta B B Ta B B Ta B B Ta B B Ta B B Ta B B Ta B B Ta B B Ta B B Ta B B Ta B B Ta B B Ta B B Ta B", "substrate_atoms": 48, "positions_from_the_learned_potential_A": [[2.2, 1.33, 7.28], [0.0, 6.69, 7.3], [2.2, 4.59, 7.45], [4.39, 9.91, 7.7], [2.2, 7.66, 7.93], [0.0, 1.97, 7.93], [0.0, 3.76, 9.8], [2.2, 9.41, 9.88], [4.39, 6.97, 10.35], [2.2, 1.39, 10.42], [0.0, 10.21, 10.86], [2.2, 4.55, 10.83], [2.2, 6.31, 12.69], [4.39, 0.7, 12.69], [2.2, 9.55, 13.15], [4.39, 3.94, 13.15], [2.2, 1.56, 13.62], [0.0, 7.17, 13.62], [4.39, 8.89, 15.48], [2.2, 3.28, 15.48], [4.39, 0.91, 15.95], [2.2, 6.52, 15.95], [0.0, 4.14, 16.42], [2.2, 9.75, 16.42], [2.2, 0.25, 18.28], [4.39, 5.86, 18.28], [2.2, 3.49, 18.75], [4.39, 9.1, 18.75], [2.2, 6.72, 19.21], [0.0, 1.11, 19.21], [4.39, 2.83, 21.08], [2.2, 8.44, 21.08], [4.39, 6.07, 21.54], [2.2, 0.45, 21.54], [0.0, 9.3, 22.01], [2.2, 3.69, 22.01], [2.2, 5.44, 23.87], [4.39, 10.99, 23.84], [2.21, 8.63, 24.41], [4.39, 3.04, 24.31], [2.2, 0.64, 24.72], [0.02, 6.36, 24.88], [0.05, 7.79, 27.04], [2.16, 2.35, 26.52], [0.05, 11.19, 27.04], [2.25, 5.41, 27.06], [0.0, 3.12, 27.57], [2.28, 9.02, 27.8], [0.59, 8.37, 40.72], [3.92, 6.39, 40.27], [1.74, 7.19, 40.5], [2.74, 7.55, 38.62], [0.55, 8.36, 38.28], [2.73, 9.15, 37.94], [0.48, 6.72, 36.54], [2.66, 7.52, 36.2], [0.45, 8.31, 35.84], [1.46, 8.68, 34.45], [0.34, 6.66, 34.1], [2.52, 7.46, 33.75], [3.56, 7.83, 32.35], [1.35, 8.63, 32.0], [0.24, 6.63, 31.66], [1.23, 6.98, 30.11], [3.43, 7.78, 29.96], [1.19, 8.57, 29.45], [1.69, 5.56, 40.72], [0.63, 3.58, 40.27], [2.84, 4.39, 40.5], [3.84, 4.75, 38.62], [1.65, 5.55, 38.28], [3.83, 6.34, 37.94], [1.58, 3.91, 36.54], [3.76, 4.71, 36.2], [1.55, 5.5, 35.84], [2.56, 5.87, 34.45], [1.44, 3.86, 34.1], [3.62, 4.65, 33.74], [0.26, 5.03, 32.34], [2.44, 5.82, 32.01], [1.34, 3.81, 31.66], [2.34, 4.18, 30.1], [0.14, 4.99, 30.01], [2.34, 5.79, 29.66], [2.79, 2.76, 40.72], [1.73, 0.78, 40.27], [3.94, 1.58, 40.5], [0.54, 1.94, 38.62], [2.74, 2.74, 38.28], [0.53, 3.54, 37.94], [2.68, 1.11, 36.54], [0.46, 1.9, 36.2], [2.64, 2.7, 35.84], [3.66, 3.07, 34.45], [2.54, 1.05, 34.1], [0.32, 1.84, 33.75], [1.36, 2.21, 32.35], [3.55, 3.01, 32.01], [2.45, 1.01, 31.66], [3.45, 1.37, 30.07], [1.27, 2.16, 30.01], [3.44, 2.99, 29.59], [3.89, 11.18, 40.72], [2.83, 9.2, 40.27], [0.64, 10.0, 40.5], [1.64, 10.36, 38.62], [3.84, 11.16, 38.28], [1.63, 0.73, 37.94], [3.78, 9.53, 36.54], [1.56, 10.32, 36.2], [3.74, 11.11, 35.84], [0.36, 0.26, 34.45], [3.64, 9.47, 34.09], [1.42, 10.26, 33.74], [2.47, 10.64, 32.34], [0.25, 0.2, 32.01], [3.54, 9.42, 31.64], [0.16, 9.79, 30.14], [2.36, 10.58, 29.98], [0.17, 0.17, 29.66]], "relaxed_positions_A": [[2.2, 1.33, 7.28], [0.0, 6.69, 7.3], [2.2, 4.59, 7.45], [4.39, 9.91, 7.7], [2.2, 7.66, 7.93], [0.0, 1.97, 7.93], [0.0, 3.76, 9.8], [2.2, 9.41, 9.88], [4.39, 6.97, 10.35], [2.2, 1.39, 10.42], [0.0, 10.21, 10.86], [2.2, 4.55, 10.83], [2.2, 6.31, 12.69], [4.39, 0.7, 12.69], [2.2, 9.55, 13.15], [4.39, 3.94, 13.15], [2.2, 1.56, 13.62], [0.0, 7.17, 13.62], [4.39, 8.89, 15.48], [2.2, 3.28, 15.48], [4.39, 0.91, 15.95], [2.2, 6.52, 15.95], [0.0, 4.14, 16.42], [2.2, 9.75, 16.42], [2.2, 0.25, 18.28], [4.39, 5.86, 18.28], [2.2, 3.49, 18.75], [4.39, 9.1, 18.75], [2.2, 6.72, 19.21], [0.0, 1.11, 19.21], [4.39, 2.83, 21.08], [2.2, 8.44, 21.08], [4.39, 6.07, 21.54], [2.2, 0.45, 21.54], [0.0, 9.3, 22.01], [2.2, 3.69, 22.01], [2.2, 5.44, 23.86], [4.38, 10.99, 23.85], [2.19, 8.64, 24.39], [4.38, 3.05, 24.31], [2.19, 0.64, 24.73], [0.0, 6.38, 24.86], [-0.01, 7.83, 27.02], [2.17, 2.43, 26.45], [0.0, 11.23, 27.03], [2.22, 5.44, 27.03], [0.04, 3.12, 27.59], [2.25, 9.03, 27.8], [0.61, 8.34, 40.79], [3.94, 6.36, 40.33], [1.76, 7.16, 40.57], [2.76, 7.52, 38.69], [0.57, 8.33, 38.34], [2.75, 9.12, 38.01], [0.5, 6.69, 36.61], [2.68, 7.49, 36.27], [0.47, 8.28, 35.91], [1.48, 8.65, 34.52], [0.36, 6.64, 34.18], [2.54, 7.43, 33.8], [3.57, 7.82, 32.4], [1.36, 8.62, 32.07], [0.25, 6.62, 31.69], [1.23, 6.96, 30.1], [3.43, 7.77, 29.99], [1.2, 8.56, 29.47], [1.71, 5.54, 40.79], [0.65, 3.55, 40.33], [2.86, 4.36, 40.57], [3.86, 4.72, 38.69], [1.67, 5.52, 38.34], [3.85, 6.32, 38.01], [1.6, 3.89, 36.61], [3.78, 4.68, 36.27], [1.56, 5.47, 35.91], [2.58, 5.84, 34.52], [1.45, 3.84, 34.17], [3.64, 4.63, 33.79], [0.27, 5.02, 32.37], [2.45, 5.81, 32.06], [1.35, 3.8, 31.71], [2.34, 4.16, 30.1], [0.15, 4.95, 30.04], [2.35, 5.77, 29.7], [2.81, 2.73, 40.79], [1.75, 0.75, 40.33], [3.96, 1.55, 40.57], [0.56, 1.91, 38.69], [2.76, 2.72, 38.34], [0.55, 3.51, 38.01], [2.7, 1.08, 36.61], [0.48, 1.88, 36.27], [2.66, 2.67, 35.91], [3.67, 3.04, 34.52], [2.56, 1.02, 34.18], [0.34, 1.82, 33.8], [1.38, 2.2, 32.4], [3.56, 2.99, 32.08], [2.46, 0.99, 31.71], [3.44, 1.35, 30.03], [1.27, 2.15, 30.05], [3.44, 2.97, 29.62], [3.91, 11.15, 40.79], [2.85, 9.17, 40.33], [0.66, 9.97, 40.57], [1.66, 10.33, 38.69], [3.86, 11.14, 38.34], [1.65, 0.7, 38.01], [3.8, 9.5, 36.61], [1.58, 10.29, 36.27], [3.76, 11.09, 35.91], [0.38, 0.23, 34.52], [3.65, 9.45, 34.17], [1.43, 10.24, 33.79], [2.48, 10.63, 32.4], [0.26, 0.19, 32.06], [3.55, 9.4, 31.69], [0.17, 9.77, 30.17], [2.36, 10.56, 30.02], [0.18, 0.15, 29.71]], "largest_force_eV_per_A": 0.022}, "notes_on_the_results": {"warnings": ["The Fermi level has reached r²SCAN's own valence band, whose carriers hold it back, so the barriers are less sure. The edges are read just behind the relaxed atoms."]}, "run_times": ["structure search with the learned potential PET-MAD and D3 (120 atoms): 198 s on 16 vCPUs (AMD EPYC).", "r²SCAN+rVV10 potentials and edges of a bulk crystal in our DFT code (6 atoms): 4 s on 16 vCPUs (AMD EPYC).", "HSE06 band edges of a bulk crystal in our DFT code (6 atoms): 20 s on 16 vCPUs (Intel Xeon).", "r²SCAN+rVV10 relaxation of a slab in our DFT code, 3 runs (48 to 120 atoms): 68 to 339 s each on 16 vCPUs (Intel Xeon).", "r²SCAN+rVV10 single point of a slab in our DFT code, 3 runs (48 to 120 atoms): 60 to 318 s each on 16 vCPUs (Intel Xeon)."]}